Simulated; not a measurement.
{"formula": "Ba2In7Si", "space_group": "P-4m2", "property": "orbital make-up of the electronic states", "method": {"name": "r²SCAN, with Löwdin's projections of the states", "program": "our DFT code", "known_error": "In our tests on 61 crystals, our DFT code and VASP agreed within 0.05 eV on a centre and 1 point on a share nine times in ten, but another choice of orbitals often changes a share by 10 to 60% of itself, and typically moves a centre by 0.1 eV, or by 0.3 for an early metal's d and 0.7 for a metal's p."}, "notes": ["Our DFT code projects the states on free atoms' orbitals, made orthogonal by Löwdin's method, and our own script averages over energy, so counts and shares are approximate.", "A shell's centre is the mean energy of the middle 80% of its filled states, over all its element's atoms, and its marks are the means around their 10% and 90% points. Its count includes its share of the bonds, so a formally empty shell has one too.", "Energies are from the Fermi level, and states are counted down to −17 eV. A shell may have gaps between its marks, so its centre is a mean and needn't be a level. Weight in a distant band can pull a mark far out, and the centre too.", "Densities of states are of both spins, and are converged to about 5%, except beside narrow peaks and in dips. Those at the Fermi level are averaged over about 0.1 eV, so beside a steep edge they take in its tail.", "The rest of the states lies in shells that aren't named, such as most elements' outer s, or in no orbital, as between the atoms. Most metals' empty p shells aren't projected on, so their neighbours' counts and shares take in part of that weight.", "The empty d shell of Ba is projected on for the shares, and not for the counts.", "The d shell of Ba is wide enough to take in part of the neighbours' states, so its weight at the Fermi level can be too high.", "These states are calculated without spin–orbit coupling, which would split Ba 5p and In 5p."], "structure": {"cell": {"a": 5.019, "c": 11.667}, "sites": [["Ba", "2g", 0, 0.5, 0.2612], ["In", "1a", 0, 0, 0], ["In", "1b", 0.5, 0.5, 0], ["In", "1c", 0.5, 0.5, 0.5], ["In", "2g", 0, 0.5, 0.62], ["In", "2g", 0, 0.5, 0.8638], ["Si", "1d", 0, 0, 0.5]], "relaxed_in": "r²SCAN", "starting_structure": "a guess, made by putting other elements into a known structure and scaling its cell"}, "values": {"filled_shells": {"Ba 5p": {"electrons_per_atom": 6.0, "centre_eV": -14.36, "lower_mark_eV": -14.5, "upper_mark_eV": -14.2}, "In 5s": {"electrons_per_atom": 1.1, "centre_eV": -5.83, "lower_mark_eV": -8.7, "upper_mark_eV": -2.2}, "In 5p": {"electrons_per_atom": 2.3, "centre_eV": -3.03, "lower_mark_eV": -7.9, "upper_mark_eV": -0.7}, "Si 3p": {"electrons_per_atom": 2.8, "centre_eV": -2.72, "lower_mark_eV": -6.7, "upper_mark_eV": -0.7}}, "states_at_the_fermi_level_per_eV_per_atom": 0.24, "mean_states_per_eV_per_atom_in_ranges_from_the_fermi_level": {"−1.5 to 0 eV": 0.4, "−0.3 to 0 eV": 0.32, "0 to 0.3 eV": 0.26, "0 to 1.5 eV": 0.45}, "shares_at_the_fermi_level_percent": {"In 5p": 53, "Si 3p": 14, "Ba 5d": 14, "In 5s": 11, "the rest": 8}, "states_at_the_fermi_level_per_eV_per_atom_of_its_element": {"Ba 5d": 0.17, "In 5s": 0.037, "In 5p": 0.18, "Si 3p": 0.33}}, "ground_state": {"method": "r²SCAN", "program": "our DFT code", "energy_above_hull_meV_per_atom": 64, "magnetic_order": "none"}, "notes_on_the_results": {"notes": ["Within 1.5 eV of the Fermi level the density of states, per eV and atom and averaged over about 0.1 eV, is highest (0.69) at +1.15 eV. Within 1.5 eV of the Fermi level it is lowest (0.22) at +0.05 eV."]}, "run_times": {"this_property": ["Our DFT code, r²SCAN single point with density of states, 2 runs (10 atoms, 147 k-points, 1,014-point k-mesh for the density of states): 33 to 37 s each on 16 vCPUs (AMD EPYC).", "Of these, the runs added for the analysis of the shells (methods run: r²SCAN) used 9.9 vCPU-minutes.", "Of these, the runs added for the analysis of the Fermi level (methods run: r²SCAN) used 8.8 vCPU-minutes.", "A calculation may also rest on runs that weren't added for it."]}}